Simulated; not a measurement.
{"series": "Light impurities in orthorhombic MoN, at Mo vacancies", "what_changes": "the guest", "about": "These values are gathered from the members' own records, and the series may have further members that aren't given here. A pair of members is compared in the methods that have both. The methods disagree on it if two put it in opposite orders, each by more than any stated margin, and it's otherwise too close to tell if one is within that margin. Signs are counted likewise. A percentage is null where the mean size is within the margin. Agreement between methods doesn't show that they're right.", "quantities": [{"quantity": "the static solution energy from the guest's element, with the removed atom going to its own pure element, in eV", "methods_and_checks": ["Calculated in VASP, in an ideal crystal, at r²SCAN's structures, which began from learned potentials' searches. The other methods are single points. We found no sound measurement for this sort of guest and host, so these values are unchecked."], "members": [{"member": "H", "note": "The guest's element is taken as H₂ gas. Its own record lists a doubt.", "r²SCAN": 1.32, "r²SCAN+rVV10": 1.46, "PBEsol": 1.77, "RPBE": 1.3}, {"member": "He", "note": "The guest's element is taken as He gas. Its own record lists a doubt.", "r²SCAN": 2.14, "r²SCAN+rVV10": 2.26, "PBEsol": 2.51, "RPBE": 2.08}, {"member": "B", "note": "The guest's element is taken as α-rhombohedral B. Its own record lists a doubt.", "r²SCAN": 1.71, "r²SCAN+rVV10": 1.85, "PBEsol": 1.95, "RPBE": 1.48}, {"member": "C", "note": "The guest's element is taken as diamond, which is not its standard state. That vacancy isn't a plain one: with the guest a host atom leaves its site. Its own record lists a doubt.", "r²SCAN": 3.52, "r²SCAN+rVV10": 3.7, "PBEsol": 4.06, "RPBE": 3.15}, {"member": "F", "note": "The guest's element is taken as F₂ gas. That vacancy isn't a plain one: with the guest a host atom leaves its site. Its own record lists a doubt.", "r²SCAN": 0.42, "r²SCAN+rVV10": 0.55, "PBEsol": 1.18, "RPBE": 0.66}, {"member": "P", "note": "The guest's element is taken as P₂ gas, which is not its standard state. Its own record lists a doubt.", "r²SCAN": 2.68, "r²SCAN+rVV10": 2.57, "PBEsol": 2.44, "RPBE": 2.71}, {"member": "S", "note": "The guest's element is taken as S₂ gas, which is not its standard state. That vacancy isn't a plain one: with the guest a host atom leaves its site. Its own record lists a doubt.", "r²SCAN": 2.99, "r²SCAN+rVV10": 3.06, "PBEsol": 3.38, "RPBE": 2.99}, {"member": "Cl", "note": "The guest's element is taken as Cl₂ gas. That vacancy isn't a plain one: with the guest a host atom leaves its site. Its own record lists a doubt.", "r²SCAN": 4.61, "r²SCAN+rVV10": 4.69, "PBEsol": 5.18, "RPBE": 4.77}, {"member": "Ar", "note": "The guest's element is taken as Ar gas. Its own record lists a doubt.", "r²SCAN": 8.27, "r²SCAN+rVV10": 8.25, "PBEsol": 8.49, "RPBE": 8.33}, {"member": "Br", "note": "The guest's element is taken as Br₂ gas, which is not its standard state. That vacancy isn't a plain one: with the guest a host atom leaves its site. Its own record lists a doubt.", "r²SCAN": 6.46, "r²SCAN+rVV10": 6.5, "PBEsol": 6.7, "RPBE": 6.38}, {"member": "I", "note": "The guest's element is taken as I₂ gas, which is not its standard state. Its own record lists a doubt.", "r²SCAN": 8.31, "r²SCAN+rVV10": 8.16, "PBEsol": 8.02, "RPBE": 8.11}], "agreement": {"margin": 0.03, "all methods": {"on_each_member's_sign": {"agree": 11, "disagree": 0}, "on_each_pair's_order": {"agree": 53, "disagree": 2}}, "r²SCAN+rVV10 against r²SCAN": {"on_each_member's_sign": {"agree": 11, "disagree": 0}, "on_each_pair's_order": {"agree": 54, "disagree": 1}, "mean_difference": 0.0564, "mean_absolute_difference_as_percent_of_the_mean_size": 2.8, "mean_absolute_difference_in_changes_between_members_as_percent_of_their_mean_size": 3.8}, "PBEsol against r²SCAN": {"on_each_member's_sign": {"agree": 11, "disagree": 0}, "on_each_pair's_order": {"agree": 53, "disagree": 2}, "mean_difference": 0.295, "mean_absolute_difference_as_percent_of_the_mean_size": 10.2, "mean_absolute_difference_in_changes_between_members_as_percent_of_their_mean_size": 11.5}, "RPBE against r²SCAN": {"on_each_member's_sign": {"agree": 11, "disagree": 0}, "on_each_pair's_order": {"agree": 54, "disagree": 1}, "mean_difference": -0.0427, "mean_absolute_difference_as_percent_of_the_mean_size": 3.4, "mean_absolute_difference_in_changes_between_members_as_percent_of_their_mean_size": 6.5}}}, {"quantity": "the static binding energy of an interstitial guest to the vacancy, positive where they attract, in eV", "methods_and_checks": ["Calculated in VASP, in an ideal crystal, at r²SCAN's structures, which began from learned potentials' searches. The other methods are single points. We found no sound measurement for this sort of guest and host, so these values are unchecked."], "members": [{"member": "H", "note": "Its own record lists a doubt.", "r²SCAN": 1.58, "r²SCAN+rVV10": 1.6, "PBEsol": 1.5, "RPBE": 1.46}, {"member": "He", "note": "Its own record lists a doubt.", "r²SCAN": 3.03, "r²SCAN+rVV10": 3.12, "PBEsol": 3.63, "RPBE": 3.27}, {"member": "B", "note": "Its own record lists a doubt.", "r²SCAN": 2.64, "r²SCAN+rVV10": 2.8, "PBEsol": 2.93, "RPBE": 2.34}, {"member": "C", "note": "That vacancy isn't a plain one: with the guest a host atom leaves its site. Its own record lists a doubt.", "r²SCAN+rVV10": 0.85, "PBEsol": 0.84, "RPBE": 0.6}, {"member": "F", "note": "That vacancy isn't a plain one: with the guest a host atom leaves its site. Its own record lists a doubt.", "r²SCAN": 2.02, "PBEsol": 2.5, "RPBE": 2.09}, {"member": "P", "note": "Its own record lists a doubt.", "PBEsol": 2.42, "RPBE": 1.52}, {"member": "S", "note": "That vacancy isn't a plain one: with the guest a host atom leaves its site. Its own record lists a doubt.", "r²SCAN+rVV10": 1.47, "PBEsol": 1.38, "RPBE": 1.25}, {"member": "Cl", "note": "That vacancy isn't a plain one: with the guest a host atom leaves its site. Its own record lists a doubt.", "r²SCAN+rVV10": 2.17, "PBEsol": 2.06, "RPBE": 1.91}, {"member": "Ar", "note": "Its own record lists a doubt.", "r²SCAN": 5.4, "r²SCAN+rVV10": 5.58, "PBEsol": 5.51, "RPBE": 5.13}, {"member": "Br", "note": "That vacancy isn't a plain one: with the guest a host atom leaves its site. Its own record lists a doubt.", "r²SCAN+rVV10": 2.54, "PBEsol": 2.62, "RPBE": 2.33}, {"member": "I", "note": "Its own record lists a doubt.", "r²SCAN+rVV10": 4.67, "PBEsol": 4.83, "RPBE": 3.96}]}]}